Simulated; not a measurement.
{"property": "binding of a point defect to a dislocation", "host": "Pt", "host_structure": "fcc", "dislocation": "1/2⟨110⟩ edge dislocation", "burgers_vector": "1/2⟨110⟩, 2.77 Å long", "line": "⟨112⟩", "glide_plane": "{111}", "defect": "Hf in place of Pt", "series": ["Substitutes for Pt, and its vacancy, at the 1/2⟨110⟩ edge dislocation in Pt, by defect", "Hf in place of Pt at the dislocations of Pt, by dislocation", "Substitutional Hf at the 1/2⟨110⟩ edge dislocation in fcc elements, by host"], "definition": "The defect's energy in the perfect crystal less that at its best place found at the core, each over the same cell without it, so that a positive value means attraction. The defect is defined by the atoms added and removed, and may take any shape.", "cell": "A periodic cell of 744 atoms, 9.6 Å long along the line, has two straight dislocations of opposite sign. Each lies 25 Å from the nearest other, and the cell was strained to cancel its mean normal stresses across the line, which leaves shear stresses of up to 0.5 GPa. Like dislocations repeat every 43 Å on a glide plane, which makes a split or spread core narrower than a lone one. One dislocation takes the defect.", "method": "Plane-wave PAW DFT in our DFT code, at 0 K, with no vibrations or spin–orbit coupling. Every run has a cutoff of 330 eV (the middle of its fade, and below the program's default for many elements), with our DFT code's larger frozen core for Pt, and Gaussian smearing of 0.25 eV. PBEsol relaxed the structures, at its own lattice. The values in r²SCAN and RPBE are single points on those, scaled to each one's own volume. Each supercell's energy follows our DFT code's search for lower electronic states, magnetic ones included. The reference is a perfect supercell of 288 atoms with the same length along the line. Forces are under 0.02 eV/Å, with the atoms over 11 Å across the line from the defect held, on a 1×1×2 k-mesh that is shifted by a quarter step. Half-shifted meshes of 2×2×7 and 3×3×7 in the two cells, run from the same moments with no new search, change PBEsol's binding by +0.00 eV, which is added to each method's value. They also decide between places within 0.08 eV.", "search": "At the core the learned potential PET-MAD made 47 relaxations, from unlike sites and from random leaps. DFT relaxed 6 structures: the lowest of those and some sites picked for their strain or bonding. The perfect crystal was searched likewise, with 1 in DFT.", "known_errors": "This kind of calculation narrowly missed its check against measurements. r²SCAN gave 9 of 13 bindings within a factor of 1.5 (median error 18%), while H in Al, N in Fe, O in Ta and Ag in Al were 36 to 70% too weak. Differences between like cases had 13 of 16 signs right, but a median error of 53%, where 50% was allowed. That covers only the hosts Al, Fe, Ni, Cu, Ag, Ta and W. In a test with embedded-atom potentials, this cell bound a vacancy 16% more strongly in Al and 26% more strongly in Cu than a cell over twice as wide. In 5 DFT repeats, a line at least half as long again changed the binding by 0.015 eV (3%) on average. In 11 random cases, a search twice as wide and from another seed changed none by over 0.03 eV (3%). On nine bindings in Al, Cu, Mo and W, eight of them in smaller cells, r²SCAN in VASP differed by 0.012 eV (2%) on average, and by at most 0.035 eV (9%). On 27 in Al, Nb and Ta it differed by 0.029 eV (4%) on average, and most for Fe, whose moments differed too: by 0.12 eV (14%) in Ta, and by 0.23 eV in Nb, where our DFT code found no binding. In 58 tests of r²SCAN, PBEsol and RPBE on small cells, these settings gave forces within 0.5% of those at 600 eV with the default cores.", "binding_energy_eV": {"PBEsol": 0.37, "r²SCAN": 0.37, "RPBE": 0.34}, "agreement": "All find attraction. They span 0.03 eV, or 8% of their mean size.", "by_place": {"about": "PBEsol's binding at each unlike place that it relaxed, on the relaxations' mesh, plus the finer meshes' change of the best place's binding. So the other rows can be 0.1 eV off.", "columns": ["x from the core's middle (Å)", "y", "the clean site's volume (% over the crystal's)", "nearest atoms", "binding (eV)"], "rows": [[-0.5, 3.3, 4.5, "12 Pt at 2.75–2.99 Å", 0.37], [-0.5, 1.3, 8.3, "12 Pt at 2.68–3.05 Å", 0.29], [-0.5, 5.6, 3.2, "12 Pt at 2.74–2.90 Å", 0.17], [7.8, -12.2, -0.1, "12 Pt at 2.75–2.78 Å", -0.03, "between the dislocations"], [-3.1, -0.8, -1.6, "12 Pt at 2.64–3.16 Å", -0.54], [3.5, -0.9, -1.5, "12 Pt at 2.64–3.25 Å", -0.58]]}, "structures_in_PBEsol": {"about": "Of the main states. Atoms are given in Å from the guest, with z along the line, and at the core y normal to {111}. The crystal's nearest neighbours are 2.77 Å apart. A Löwdin charge depends on its basis, and suits only a comparison of the two places.", "clean_core": {"atoms_unlike_the_crystal's_by_common_neighbour_analysis_in_4.80_ang_of_line": {"hcp": 6, "other": 8}}, "at_the_core": {"ang_from_the_core's_middle": 3.3, "side": "away from the extra half-plane (stretched)", "clean_site's_Voronoi_volume_percent_over_the_crystal's": 4.5, "nearest_atoms": "12 Pt at 2.75–2.99 Å", "ang_off_its_site": 0.17, "host_atoms_that_moved_over_0.3_bonds": 0, "Lowdin_charge_e": 0.12, "moment_added_to_the_cell_muB": 0.0, "atoms": ["Hf 0.00 0.00 0.00", "Pt 1.73 -2.02 -0.68", "Pt -1.74 -2.01 -0.72", "Pt 0.01 -2.00 1.91", "Pt 0.02 2.29 -1.65", "Pt -1.40 2.34 0.74", "Pt 1.55 0.13 -2.36", "Pt 1.43 2.32 0.75", "Pt -1.54 0.16 -2.38", "Pt -1.49 0.17 2.42", "Pt 1.50 0.16 2.44", "Pt -2.97 0.25 0.01", "Pt 2.98 0.21 0.03", "Pt -0.01 -1.99 -2.96", "Pt 0.01 2.33 3.18", "Pt -3.16 -1.92 1.66", "Pt 3.13 -1.95 1.71", "Pt 2.94 2.38 -1.66", "Pt -2.91 2.42 -1.68"]}, "in_the_perfect_crystal": {"nearest_atoms": "12 Pt at 2.76–2.77 Å", "ang_off_its_site": 0.0, "host_atoms_that_moved_over_0.3_bonds": 0, "Lowdin_charge_e": 0.01, "moment_added_to_the_cell_muB": 0.0, "atoms": ["Hf 0.00 0.00 0.00", "Pt 1.38 0.00 -2.39", "Pt -1.38 0.00 2.39", "Pt 2.76 0.00 0.00", "Pt -2.76 0.00 0.00", "Pt 0.00 -2.26 1.60", "Pt 1.38 -2.26 -0.80", "Pt -1.38 2.26 0.80", "Pt 0.00 2.26 -1.60", "Pt 1.38 0.00 2.39", "Pt -1.38 -2.26 -0.80", "Pt -1.38 0.00 -2.39", "Pt 1.38 2.26 0.80", "Pt -2.78 -2.27 1.60", "Pt 2.78 2.27 -1.60", "Pt 2.78 -2.26 1.60", "Pt -2.78 2.27 -1.60", "Pt 0.00 -2.27 -3.21", "Pt 0.00 2.27 3.21"]}}, "run_times": ["PBEsol relaxation of the host alone in the dipole's cell, with a search for lower electronic states, in our DFT code (744 atoms): 290 s on one H100.", "a search of a defect's sites and shapes, with the learned potential PET-MAD, 2 runs (288 to 744 atoms): 111 to 239 s each on 16 vCPUs (AMD EPYC).", "PBEsol relaxation of the defect in the dipole's cell, with a search for lower electronic states, in our DFT code, 6 runs (744 atoms): 230 to 252 s each on one H100.", "PBEsol single point of the host alone in the dipole's cell, on a finer mesh, in our DFT code (744 atoms): 273 s on one H100.", "PBEsol single point of the defect in the dipole's cell, on a finer mesh, in our DFT code (744 atoms): 171 s on one H100.", "r²SCAN single point of the defect in the dipole's cell, with a search for lower electronic states, in our DFT code (744 atoms): 389 s on one H100.", "r²SCAN single point of the host alone in the dipole's cell, with a search for lower electronic states, in our DFT code (744 atoms): 395 s on one H100.", "RPBE single point of the defect in the dipole's cell, with a search for lower electronic states, in our DFT code (744 atoms): 219 s on one H100.", "RPBE single point of the host alone in the dipole's cell, with a search for lower electronic states, in our DFT code (744 atoms): 213 s on one H100.", "PBEsol relaxation of the host alone in the perfect supercell, with a search for lower electronic states, in our DFT code (288 atoms): 32 s on one H100.", "PBEsol relaxation of the defect in the perfect supercell, with a search for lower electronic states, in our DFT code (288 atoms): 41 s on one H100.", "PBEsol single point of the host alone in the perfect supercell, on a finer mesh, in our DFT code (288 atoms): 36 s on one H100.", "PBEsol single point of the defect in the perfect supercell, on a finer mesh, in our DFT code (288 atoms): 36 s on one H100.", "r²SCAN single point of the defect in the perfect supercell, with a search for lower electronic states, in our DFT code (288 atoms): 55 s on one H100.", "r²SCAN single point of the host alone in the perfect supercell, with a search for lower electronic states, in our DFT code (288 atoms): 52 s on one H100.", "RPBE single point of the defect in the perfect supercell, with a search for lower electronic states, in our DFT code (288 atoms): 35 s on one H100.", "RPBE single point of the host alone in the perfect supercell, with a search for lower electronic states, in our DFT code (288 atoms): 32 s on one H100."]}